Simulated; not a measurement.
{"formula": "Ti3Mn5P4", "space_group": "Pm", "property": "Bader charges", "method": {"name": "r²SCAN, with Bader's analysis of the density", "program": "our DFT code", "known_error": "In our tests on over 100 crystals, our DFT code's and VASP's mean charges of an element differed by 0.01 e in the median, and by about 0.3 e at most, in perchlorates, where our DFT code's match a calculation with all the electrons."}, "notes": ["Sites are numbered by element in the order of the structure's list, and are given only where an element's atoms differ by 0.05 e or more.", "A Bader charge is not an oxidation state: in a salt it's usually smaller, and in an alloy it also counts how the atoms share the space.", "Our own script averages the atoms' charges, and gives any maximum of the density on a bond between two like atoms of a non-metal or metalloid to those atoms.", "Electrons between the atoms, as in an electride, count as an atom's unless the density has a maximum there.", "The remaining notes are on the crystal's structure and ground state.", "r²SCAN can give a metal moments that are too large, or that the real one lacks, and can choose the wrong order.", "r²SCAN's large moments on Mn made several metals' volumes over 5% too large in our tests."], "caution": "The crystal's structure or ground state is in some doubt; see the notes after the results.", "values": {"mean_charges_e": {"Ti": 1.39, "Mn": 0.4, "P": -1.54}, "charges_of_unlike_sites_e": {"Mn1": 0.36, "Mn2": 0.3, "Mn3": 0.76, "Mn4": 0.31, "Mn5": 0.27, "P1": -1.5, "P2": -1.46, "P3": -1.56, "P4": -1.65}, "mean_basin_volumes_Å3": {"Ti": 9.7, "Mn": 11.2, "P": 17.3}}, "structure": {"cell": {"a": 6.128, "b": 3.49, "c": 7.206, "beta": 90.03}, "sites": [["Ti", "1a", 0, 0, 0], ["Ti", "1a", 0.5045, 0, 0.1564], ["Ti", "1b", 0.5782, 0.5, 0.4967], ["Mn", "1a", 0.3982, 0, 0.7667], ["Mn", "1a", 0.9011, 0, 0.3894], ["Mn", "1b", 0.0772, 0.5, 0.6584], ["Mn", "1b", 0.1775, 0.5, 0.2692], ["Mn", "1b", 0.6791, 0.5, 0.8859], ["P", "1a", 0.2804, 0, 0.4613], ["P", "1a", 0.7796, 0, 0.6937], ["P", "1b", 0.3007, 0.5, 0.962], ["P", "1b", 0.7996, 0.5, 0.195]], "relaxed_in": "r²SCAN", "starting_structure": "a guess, made by putting other elements into another crystal's structure, and relaxing or resizing it with learned potentials"}, "ground_state": {"method": "r²SCAN", "program": "our DFT code", "energy_above_hull_meV_per_atom": 14, "magnetic_order": "ferrimagnetic", "kind_of_order_is_decided_in_this_method": false}, "notes_on_the_results": {"notes": ["The remaining notes are on the crystal's structure and ground state.", "The magnetic order is undecided, since the lowest states are too close to rank with confidence."]}, "run_times": {"this_property": ["Our DFT code, r²SCAN single point with Bader charges (12 atoms, 560 k-points, spin-polarised): 2.4 min on 16 vCPUs (AMD EPYC)."]}}